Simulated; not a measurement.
{"material": "amorphous Al₄₇Si₄₀Sr₁₃ oxynitride with 18% N", "family": "silicate, aluminate and oxynitride glasses", "design": {"Al": 47, "Mg": 0, "Sr": 13, "La": 0, "Y": 0, "Sc": 0, "Ta": 0, "Ti": 0, "nitrogen": 18}, "nominal_atomic_percent": {"Al": 18.8, "Si": 16.0, "Sr": 5.2, "O": 49.2, "N": 10.8}, "method": "One small cell of this glass, which a learned potential quenched from the melt. r²SCAN in the DFT code relaxed the atoms without spin, in a cell whose volume the potential had set, and HSE06 was run on the result. A gap lies between a cell's highest filled and lowest empty levels at Γ, so tail and defect states count. The formation energy is from the elements' crystals and O₂ and N₂ molecules, with no correction. The quench is many orders of magnitude faster than any real melt's, and the glass has no hydrogen or pores, so a deposited film may be denser or lighter. This composition may crystallise, unmix or lose nitrogen when it is really melted.", "check_against_measurements": "None of these values has been checked against measurements.", "atoms_in_the_cell": {"Al": 15, "N": 9, "O": 39, "Si": 13, "Sr": 4}, "shows_crystalline_order": false, "formation_energy_ev_per_atom": -2.659, "r2scan_gap_ev": 2.897, "hse06_gap_ev": 3.807, "relaxation": {"converged": true, "steps": 7, "energy_change_ev": -0.138, "largest_force_left_ev_per_angstrom": 0.062}, "structure_from_the_learned_potential": {"cubic_cell_side_angstrom": 10.137, "positions_angstrom": {"Al": [[6.162, 3.114, 1.86], [1.543, 9.137, 5.563], [6.668, 4.509, 6.979], [5.425, 6.182, 2.188], [5.378, 2.856, 4.943], [2.034, 3.14, 1.492], [8.665, 9.39, 0.893], [5.74, 0.072, 1.525], [8.119, 2.745, 4.621], [8.822, 6.688, 6.446], [9.993, 7.678, 3.385], [9.848, 0.61, 9.015], [1.264, 8.136, 9.798], [3.976, 4.55, 7.402], [0.954, 2.885, 6.907]], "N": [[5.392, 6.118, 6.774], [3.884, 0.819, 8.224], [6.922, 9.307, 0.39], [9.046, 9.084, 2.674], [5.335, 8.624, 8.234], [2.011, 7.711, 1.354], [2.868, 8.715, 9.362], [4.574, 6.666, 3.822], [4.908, 7.333, 0.777]], "O": [[0.276, 6.854, 7.188], [7.836, 3.271, 1.145], [6.466, 2.776, 3.585], [0.852, 6.262, 9.662], [4.075, 9.599, 1.739], [2.186, 4.906, 1.624], [5.459, 3.84, 8.086], [5.233, 4.53, 1.729], [9.932, 9.074, 9.72], [0.107, 9.689, 6.364], [6.489, 10.039, 3.135], [8.944, 6.687, 4.571], [4.382, 4.334, 5.397], [7.309, 6.138, 2.406], [8.817, 4.188, 3.88], [8.529, 0.741, 7.868], [1.778, 2.958, 5.342], [0.428, 4.276, 7.854], [6.885, 6.922, 9.048], [2.044, 0.35, 4.506], [2.634, 2.578, 3.003], [8.686, 1.597, 3.069], [10.117, 6.325, 2.144], [5.688, 1.7, 0.981], [8.02, 0.354, 5.116], [9.117, 1.038, 0.5], [4.179, 1.631, 4.906], [6.753, 5.336, 4.816], [1.056, 1.522, 8.273], [7.544, 7.877, 6.641], [1.255, 7.818, 4.431], [3.018, 8.898, 6.565], [9.504, 2.21, 5.954], [2.658, 5.734, 7.587], [8.162, 5.281, 7.295], [2.801, 3.177, 7.678], [6.843, 2.958, 6.002], [2.625, 2.362, 0.092], [0.284, 3.069, 1.499]], "Si": [[3.511, 8.345, 0.815], [2.736, 1.89, 8.708], [1.108, 5.717, 7.983], [1.341, 6.198, 1.248], [6.273, 7.384, 7.509], [2.606, 1.87, 4.445], [9.049, 2.304, 1.582], [3.729, 9.306, 8.022], [5.204, 5.845, 5.098], [7.996, 5.568, 3.763], [9.089, 0.65, 6.333], [8.067, 0.035, 3.497], [5.983, 8.094, 9.821]], "Sr": [[8.4, 5.37, 0.011], [2.19, 5.307, 4.181], [6.194, 1.469, 8.689], [4.319, 9.213, 4.256]]}}, "structure_relaxed_by_dft": {"cubic_cell_side_angstrom": 10.137, "positions_angstrom": {"Al": [[6.149, 3.125, 1.846], [1.565, 9.128, 5.549], [6.673, 4.504, 6.94], [5.388, 6.164, 2.162], [5.378, 2.84, 4.947], [2.059, 3.121, 1.497], [8.635, 9.407, 0.895], [5.733, 0.082, 1.538], [8.112, 2.768, 4.614], [8.799, 6.687, 6.443], [10.006, 7.672, 3.36], [9.846, 0.625, 9.017], [1.254, 8.155, 9.825], [4.004, 4.597, 7.45], [0.991, 2.896, 6.938]], "N": [[5.355, 6.111, 6.792], [3.874, 0.825, 8.191], [6.896, 9.295, 0.401], [9.039, 9.082, 2.673], [5.312, 8.61, 8.238], [2.009, 7.713, 1.387], [2.849, 8.724, 9.361], [4.559, 6.622, 3.81], [4.887, 7.317, 0.744]], "O": [[0.249, 6.864, 7.197], [7.847, 3.311, 1.17], [6.458, 2.814, 3.58], [0.846, 6.277, 9.663], [4.078, 9.592, 1.733], [2.182, 4.903, 1.61], [5.5, 3.848, 8.093], [5.22, 4.528, 1.656], [9.912, 9.083, 9.731], [0.15, 9.712, 6.374], [6.484, 10.048, 3.15], [8.935, 6.704, 4.557], [4.411, 4.323, 5.409], [7.275, 6.116, 2.427], [8.821, 4.208, 3.896], [8.538, 0.744, 7.852], [1.806, 2.932, 5.374], [0.416, 4.287, 7.846], [6.901, 6.932, 9.034], [2.042, 0.341, 4.479], [2.67, 2.614, 3.029], [8.67, 1.599, 3.072], [10.092, 6.329, 2.09], [5.721, 1.699, 0.979], [8.046, 0.309, 5.126], [9.076, 1.058, 0.491], [4.189, 1.604, 4.904], [6.765, 5.326, 4.87], [1.061, 1.544, 8.292], [7.501, 7.86, 6.604], [1.256, 7.798, 4.426], [3.031, 8.886, 6.546], [9.514, 2.209, 5.928], [2.65, 5.765, 7.589], [8.152, 5.283, 7.291], [2.808, 3.22, 7.724], [6.854, 2.931, 6.002], [2.676, 2.344, 0.111], [0.304, 3.03, 1.495]], "Si": [[3.504, 8.339, 0.811], [2.761, 1.911, 8.715], [1.098, 5.731, 7.98], [1.347, 6.199, 1.246], [6.252, 7.379, 7.506], [2.619, 1.853, 4.454], [9.047, 2.315, 1.588], [3.714, 9.31, 8.009], [5.208, 5.836, 5.104], [7.975, 5.574, 3.782], [9.12, 0.658, 6.324], [8.064, 0.03, 3.504], [5.977, 8.08, 9.815]], "Sr": [[8.373, 5.38, 0.024], [2.26, 5.256, 4.183], [6.177, 1.455, 8.679], [4.326, 9.179, 4.247]]}}, "run_times": ["a learned potential's quench at 7 K/ps in LAMMPS, 4 melts to a run, 4 runs (398 to 400 atoms): 3,796 to 3,887 s each on 4 vCPUs (AMD EPYC).", "a learned potential's quench of 6 small cells in LAMMPS (80 atoms): 242 s on 4 vCPUs (AMD EPYC).", "r²SCAN relaxation, 6 runs (78 to 82 atoms): 21 to 42 s each on 16 vCPUs (AMD EPYC, Intel Xeon).", "r²SCAN single point, 6 runs (78 to 82 atoms): 5 to 13 s each on 16 vCPUs (AMD EPYC, Intel Xeon).", "HSE06 single point, 6 runs (78 to 82 atoms): 12 to 54 s each on 16 vCPUs (AMD EPYC, Intel Xeon)."]}